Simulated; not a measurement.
{"property": "segregation of a dopant, solute or vacancy to a planar fault", "host": "InN", "host_structure": "wurtzite", "fault": "I2 stacking fault on (0 0 0 1)", "guest": "interstitial Na, at a charge of +1", "series": ["Interstitials at the I2 stacking fault on (0 0 0 1) in wurtzite InN"], "definition": "A segregation energy is that of the cell with the guest at a site, less that with it at the reference, 10.0 Å from the fault's middle. A negative one means that the fault binds the guest. The cell has a uniform background of opposite charge, and no free carriers. The record is for this charge alone, which needn't be the stable one. The fault is polar: in r²SCAN an electron's potential energy steps by −0.19 eV across it, as the height rises towards the cation face. So a positive guest lies 0.190 eV higher anywhere above the fault, until free carriers screen the step. Its energies are shifted to count from the crystal on the other side, with the repeated cell's own field taken out. Every method takes r²SCAN's step, so they agree more than they otherwise would.", "method": "r²SCAN, with plane waves and PAW, in a fixed periodic cell of 192 sites, in which the faults lie 23 Å apart and the guest 12.3 Å from its images. The learned potential PET-MAD, which knows no charge, relaxed 32 starts, in the empty spheres and bonds near the fault and far from it. r²SCAN relaxed every atom from 20 starts, among them the potential's lowest forms, shaken and without symmetry. The plane waves faded out smoothly about a cutoff of 510 eV, with Gaussian smearing of 0.01 eV, and energies are taken to zero width. The k-mesh was 2×2×1, shifted off Γ. The DFT code's search for lower electronic states ran on each final structure, and included magnetic ones. HSE06 and PBEsol repeated the main sites as single points on r²SCAN's structures, at 480 and 480 eV. The structures were scaled by 0.998 for PBEsol, which brings the pure host to that functional's own volume. There is no spin–orbit coupling, and no vibration or temperature. Neighbours are listed out to 2.64 Å, or to 1.22 times the nearest one's distance if that is more.", "known_errors": "No segregation energy has been checked against a measurement. Wider or longer cells moved ten guests' energies by 0.003 eV (3%) on average, and at most by 0.019. A search with about three times the starts, and harder shakes, changed one of 32 cases drawn at random by over 0.01 eV: an interstitial H, by 0.08. None of those guests had a lone pair.", "segregation_energy_on_the_lowest_site_found_in_the_fault's_own_layers_eV": {"r2SCAN": 0.284, "HSE06": 0.242, "PBEsol": 0.286}, "agreement": "The methods agree on the sign. They span 0.044, or 16% of their mean size.", "lowest_site_near_the_fault": {"height_ang": -4.3, "segregation_energy_eV": {"r2SCAN": -0.003, "HSE06": -0.008, "PBEsol": 0.002}}, "sites": [{"height_ang": 1.07, "segregation_energy_eV": {"r2SCAN": 1.136}, "r2SCAN": {"neighbours_ang": "3 N at 2.431, 1 In at 2.442, 3 N at 2.446, 3 In at 2.448", "bader_charge_e": 0.8, "gap_on_a_mesh_that_misses_the_band_edges_eV": 1.04}}, {"height_ang": -1.08, "segregation_energy_eV": {"r2SCAN": 0.284, "HSE06": 0.242, "PBEsol": 0.286}, "r2SCAN": {"neighbours_ang": "1 N at 2.162, 3 N at 2.169", "bader_charge_e": 0.78, "gap_on_a_mesh_that_misses_the_band_edges_eV": 1.06}}, {"height_ang": 1.79, "segregation_energy_eV": {"r2SCAN": 0.381}, "r2SCAN": {"neighbours_ang": "4 N at 2.168", "bader_charge_e": 0.78, "gap_on_a_mesh_that_misses_the_band_edges_eV": 1.03}}, {"height_ang": -1.8, "segregation_energy_eV": {"r2SCAN": 1.043}, "r2SCAN": {"neighbours_ang": "3 N at 2.431, 1 In at 2.437, 3 N at 2.442, 3 In at 2.449", "bader_charge_e": 0.8, "gap_on_a_mesh_that_misses_the_band_edges_eV": 1.08}}, {"height_ang": -4.3, "segregation_energy_eV": {"r2SCAN": -0.003, "HSE06": -0.008, "PBEsol": 0.002}, "r2SCAN": {"neighbours_ang": "3 N at 2.282, 3 In at 2.549, 3 N at 2.655", "bader_charge_e": 0.8, "gap_on_a_mesh_that_misses_the_band_edges_eV": 1.12}}, {"height_ang": 4.31, "segregation_energy_eV": {"r2SCAN": 0.199}, "r2SCAN": {"neighbours_ang": "3 N at 2.283, 3 In at 2.547, 3 N at 2.660", "bader_charge_e": 0.8, "gap_on_a_mesh_that_misses_the_band_edges_eV": 1.03}}, {"height_ang": -10.03, "role": "the reference", "stands_at_eV": 0.0, "r2SCAN": {"neighbours_ang": "3 N at 2.282, 3 In at 2.549, 3 N at 2.654", "bader_charge_e": 0.8, "gap_on_a_mesh_that_misses_the_band_edges_eV": 1.14}}, {"height_ang": 10.04, "segregation_energy_eV": {"r2SCAN": 0.192}, "r2SCAN": {"neighbours_ang": "3 N at 2.282, 3 In at 2.549, 3 N at 2.654", "bader_charge_e": 0.8, "gap_on_a_mesh_that_misses_the_band_edges_eV": 1.09}}], "clean_fault_r2SCAN": {"energy_mJ_per_m2": 83.4, "expansion_along_the_normal_ang": 0.038, "volume_for_each_site_ang3": 15.62}, "perfect_crystal_r2SCAN": {"space_group": "P6_3mc (186)", "unstrained_cell_to_which_the_indices_refer": {"a_ang": 3.548, "b_ang": 3.548, "c_ang": 5.722, "alpha": 90.0, "beta": 90.0, "gamma": 120.0}, "bulk_modulus_at_fixed_shape_and_sites_GPa": 140, "unstrained_gap_eV": 0.08}, "structures_r2SCAN": {"about": "The atoms are those nearest the guest, in Å from it, with z along the fault's normal.", "cell_ang": [[10.643, -6.145, 0.0], [0.0, 12.289, 0.0], [-1.774, -1.024, 22.926]], "at_a_height_of_-1.08_ang": ["Na 0.000 0.000 0.000", "N 0.000 0.000 -2.162", "N 1.771 1.023 0.721", "N 0.000 -2.046 0.720", "N -1.772 1.023 0.720", "In 1.885 -1.089 1.522", "In -1.886 -1.089 1.522", "In -0.001 2.177 1.522", "In 1.877 1.084 -1.554", "In 0.000 -2.168 -1.555", "In -1.878 1.084 -1.555"], "at_the_reference": ["Na 0.000 0.000 0.000", "N 1.761 1.017 1.034", "N -1.761 1.017 1.034", "N 0.000 -2.034 1.035", "In -1.945 1.123 -1.204", "In 0.000 -2.246 -1.204", "In 1.945 1.123 -1.205", "N 0.000 1.996 -1.750", "N 1.728 -0.998 -1.749", "N -1.729 -0.998 -1.749", "In -1.839 -1.061 1.826", "In 0.000 2.123 1.826", "In 1.838 -1.061 1.826"]}, "run_times": ["r²SCAN relaxation of the perfect crystal, in the DFT code (4 atoms): 14 s on 8 vCPUs (AMD EPYC).", "r²SCAN relaxation of a fault, with single points of it and of the perfect crystal, in the DFT code, 2 runs (16 to 36 atoms): 78 to 188 s each on 16 vCPUs (AMD EPYC).", "a search of a guest's sites and forms on the learned potential PET-MAD (192 atoms): 259 s on 16 vCPUs (AMD EPYC).", "r²SCAN runs of the wide cell without a guest, in the DFT code, 2 runs (192 atoms): 22 to 160 s each on 16 vCPUs (AMD EPYC).", "r²SCAN relaxation and single point of a guest at one site, in the DFT code, 20 runs (193 atoms): 267 to 1,354 s each on 16 vCPUs (AMD EPYC, Intel Xeon).", "HSE06 single points on r²SCAN's structures, in the DFT code (193 atoms): 2,051 s on 32 vCPUs (AMD EPYC).", "PBEsol search for the perfect crystal's volume, in the DFT code (4 atoms): 5 s on 8 vCPUs (AMD EPYC).", "PBEsol single points on r²SCAN's structures, in the DFT code, 3 runs (193 atoms): 250 to 451 s each on 16 vCPUs (AMD EPYC, Intel Xeon)."]}